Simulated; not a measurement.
{"formula": "Sr2MgIn3", "space_group": "Cm", "property": "orbital make-up of the electronic states", "method": {"name": "r²SCAN, with Löwdin's projections of the states", "program": "our DFT code", "known_error": "In our tests on 61 crystals, our DFT code and VASP agreed within 0.05 eV on a centre and 1 point on a share nine times in ten, but another choice of orbitals often changes a share by 10 to 60% of itself, and typically moves a centre by 0.1 eV, or by 0.3 for an early metal's d and 0.7 for a metal's p."}, "notes": ["Our DFT code projects the states on free atoms' orbitals, made orthogonal by Löwdin's method, and our own script averages over energy, so counts and shares are approximate.", "A shell's centre is the mean energy of the middle 80% of its filled states, over all its element's atoms, and its marks are the means around their 10% and 90% points. Its count includes its share of the bonds, so a formally empty shell has one too.", "Energies are from the Fermi level, and states are counted down to −17 eV. A shell may have gaps between its marks, so its centre is a mean and needn't be a level. Weight in a distant band can pull a mark far out, and the centre too.", "Densities of states are of both spins, and are converged to about 5%, except beside narrow peaks and in dips. Those at the Fermi level are averaged over about 0.1 eV, so beside a steep edge they take in its tail.", "The rest of the states lies in shells that aren't named, such as most elements' outer s, or in no orbital, as between the atoms. Most metals' empty p shells aren't projected on, so their neighbours' counts and shares take in part of that weight.", "The empty d shell of Sr is projected on for the shares, and not for the counts.", "The d shell of Sr is wide enough to take in part of the neighbours' states, so its weight at the Fermi level can be too high.", "These states are calculated without spin–orbit coupling, which would split In 5p."], "caution": "The crystal's structure or ground state is in some doubt; see the notes after the results.", "values": {"filled_shells": {"In 5s": {"electrons_per_atom": 1.3, "centre_eV": -5.52, "lower_mark_eV": -7.4, "upper_mark_eV": -2.4}, "In 5p": {"electrons_per_atom": 2.8, "centre_eV": -1.86, "lower_mark_eV": -5.2, "upper_mark_eV": -0.4}}, "states_at_the_fermi_level_per_eV_per_atom": 0.36, "mean_states_per_eV_per_atom_in_ranges_from_the_fermi_level": {"−1.5 to 0 eV": 0.57, "−0.3 to 0 eV": 0.48, "0 to 0.3 eV": 0.29, "0 to 1.5 eV": 0.46}, "shares_at_the_fermi_level_percent": {"In 5p": 55, "Sr 4d": 33, "In 5s": 4, "the rest": 8}, "states_at_the_fermi_level_per_eV_per_atom_of_its_element": {"Sr 4d": 0.36, "In 5s": 0.027, "In 5p": 0.39}}, "structure": {"cell": {"a": 11.841, "b": 5.043, "c": 8.198, "beta": 132.47}, "sites": [["Sr", "2a", 0, 0, 0], ["Sr", "2a", 0.089, 0, 0.594], ["Mg", "2a", 0.3773, 0, 0.1987], ["In", "2a", 0.3856, 0, 0.5851], ["In", "2a", 0.7034, 0, 0.3964], ["In", "2a", 0.7086, 0, 0.0107]], "relaxed_in": "r²SCAN", "starting_structure": "a guess, made by putting other elements into another crystal's structure, and relaxing or resizing it with learned potentials"}, "ground_state": {"method": "r²SCAN", "program": "our DFT code", "energy_above_hull_meV_per_atom": 7, "magnetic_order": "none"}, "notes_on_the_results": {"notes": ["Within 1.5 eV of the Fermi level the density of states, per eV and atom and averaged over about 0.1 eV, is highest (0.72) at −1.15 eV. It stays above half of that from −2.18 to −0.03 eV, which reaches beyond those 1.5 eV. Within 1.5 eV of the Fermi level it is lowest (0.27) at +0.30 eV.", "The remaining notes are on the crystal's structure and ground state.", "Learned potentials relaxed some other structures of this formula and put them higher, and DFT didn't calculate them, so one may still be lower."]}, "run_times": {"this_property": ["Our DFT code, r²SCAN single point with density of states, 2 runs (6 atoms, 8×8×8 k-mesh, 15×15×15 k-mesh for the density of states): 78 to 82 s each on 16 vCPUs (AMD EPYC).", "Of these, the runs added for the analysis of the shells (methods run: r²SCAN) used 22 vCPU-minutes.", "Of these, the runs added for the analysis of the Fermi level (methods run: r²SCAN) used 21 vCPU-minutes.", "A calculation may also rest on runs that weren't added for it."]}}